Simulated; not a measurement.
{"formula": "CaY2Au6", "space_group": "P6/mmm", "property": "plasma frequency and Fermi velocity", "method": {"name": "r²SCAN", "program": "The DFT code and BoltzTraP2 26.3.1", "known_error": "In our tests on 28 metals, its plasma frequencies missed the measured ones by 13% in the median and were mostly too high, most of all in the magnets Fe and FeSn, at 1.7 and 2.6 times the measured."}, "notes": ["BoltzTraP2 interpolated the bands from 3876 irreducible k-points. The sums over the Fermi surface are at 300 K, without spin–orbit coupling. The plasma frequency is Drude's, unscreened. All electrons are taken to have one mean free path λ, which isn't calculated. Correlations that make electrons heavier are left out."], "values": {"plasma_frequency_eV": 4.84, "rms_fermi_velocity_1e5_m_per_s": 6.11, "resistivity_times_mean_free_path_1e-16_ohm_m2": 13.8, "lowest_plasma_frequency_eV": 3.7, "highest_plasma_frequency_eV": 5.31, "resistivity_times_mean_free_path_along_best_axis_1e-16_ohm_m2": 11.8, "resistivity_times_mean_free_path_along_worst_axis_1e-16_ohm_m2": 20.7}, "structure": {"cell": {"a": 8.114, "c": 3.461}, "sites": [["Ca", "1a", 0, 0, 0], ["Y", "2c", "1/3", "2/3", 0], ["Au", "6k", 0.3338, 0, 0.5]], "relaxed_in": "r²SCAN", "starting_structure": "a guess, made by putting other elements into a known structure and scaling its cell"}, "ground_state": {"method": "r²SCAN", "program": "dft", "energy_above_hull_meV_per_atom": 79, "magnetic_order": "none"}, "notes_on_the_results": {"notes": ["The plasma frequency is 5.31 eV in the ab plane and 3.70 along c, with a root mean square of 4.84. On their own k-mesh, these sums have 0.53 states per eV and atom at the Fermi level.", "The resistivity times λ is 11.8 × 10⁻¹⁶ Ω m² in the ab plane and 20.7 along c, with a harmonic mean of 13.8."]}, "run_times": {"this_property": ["r²SCAN single point with band energies, 2 runs (9 atoms, 275 k-points): 23 s (bands at 56 k-points) and 32 s (bands at 100 k-points) on 4 vCPUs (Intel Xeon).", "r²SCAN single point with band energies, 13 runs (9 atoms, 275 k-points): from 11 s (bands at 266 k-points) to 23 s (bands at 969 k-points) on 16 vCPUs (AMD EPYC), summing to 3.4 min.", "BoltzTraP2, band interpolation and Boltzmann transport, 5 runs (9 atoms, 5 bands): from 7 s (56 irreducible k-points) to 26 s (1,512 irreducible k-points) on 4 vCPUs (Intel Xeon), summing to 62 s.", "BoltzTraP2, band interpolation and Boltzmann transport (9 atoms, 5 bands, 3,876 irreducible k-points): 94 s on 32 vCPUs (Intel Xeon).", "Together these used 1.9 vCPU-hours."]}}